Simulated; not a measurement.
{"material": "I4₁/amd Sn(100) on Pmn2₁ Te₂SO₇(110)", "family": "metals on semiconductors and insulators", "design": {"substrate": "Te2SO7", "film": "Sn", "fit": 1}, "method": "One abrupt interface between two stoichiometric slabs in vacuum, at 0 K, with the film strained to the substrate. Indices are on the axes of each space group's standard setting. Each crystal was relaxed beforehand in r²SCAN+rVV10 in VASP. The learned potential PET-MAD ranked its faces and endings, and with D3 chose the arrangement, and but for magnetic metals and some other magnets set the film's thinning and inner displacements and each slab's far face, which DFT holds as they are. r²SCAN+rVV10 in our DFT code (PAW, 480 eV, dipole correction) relaxed up to 6 Å on each side of the interface, and the same atoms of each slab alone, for up to three pairs of endings. The values are those of the pair with the highest work of separation less the cost of its two cuts, which is the potential's less what the bare slabs gain in DFT. Band edges are those of the unstrained bulk crystals in HSE06, plus any spin–orbit shift from r²SCAN in VASP, lined up by the atoms' potentials in each slab's middle, and followed to the interface along any field there.", "check_against_measurements": {"summary": "The barriers were compared with published measurements on 249 pairs, whatever face was measured and with a pair's two barriers related by its measured gap, and were 0.45 eV off for electrons and 0.53 for holes (root mean square), with the largest misses on wide gaps. Their differences between two substrates under one metal beat predicting none, though for electrons only narrowly without the gaps of over 5 eV, but those between two metals on one substrate didn't: they were 0.44 eV off against 0.38, though 70% of those measured at 0.2 eV or more had the right sign. The works were compared with those of 62 pairs, mostly from liquid drops on ceramics or glass and then raised by 28% (the median by which the solid metals' calculated surface energies exceed their liquids' measured surface tensions), and were 0.76 J/m² too high on average, most of all on nitrides, SiC and diamond, and their differences were worse than predicting none (1.04 against 0.54 J/m²). The dipole is unchecked. Where two metals' barriers were calculated to differ by 0.65 eV or more, the measured difference was typically a third of that, so a ranking of metals is the calculation's, and may not hold in real contacts. The 25 electron barriers that were calculated at 0.6 eV or less, with 1.5 eV or more for holes, were 0.5 eV too low on average. About a fifth of the library was added after this comparison: most of its magnets, ordered alloys and semimetals, every crystal of over 24 atoms, and those with Pr, Nd or a noble gas. Eleven electron barriers with those metals, seven of them Cr's, were then 0.77 eV off, or 0.43 without Cr on BN, which was 2.2 eV too low. Three more were stopped unfinished.", "properties": {"electron barrier": {"bar": "missed, with an error in a change of substrate of 0.63 eV, against a bar of 0.40 and 1.31 for predicting no change", "least_change_taken_as_resolved": "0.65 eV"}, "hole barrier": {"bar": "missed, with an error in a change of substrate of 0.80 eV, against a bar of 0.40 and 1.71 for predicting no change", "least_change_taken_as_resolved": "0.8 eV"}}, "failed": {"a barrier's change between two metals on one substrate": "an error of 0.44 eV, against a bar of 0.40 and 0.38 for predicting no change", "work of separation": "an error in a change of 1.04 J/m², against a bar of 0.45 and 0.54 for predicting no change"}}, "known_limit": "Against measurements of liquid metals on crystals with a gap, this method's works of separation did worse than predicting no change. They are those of ideal, clean faces, and can be many times the measured ones, above all on diamond, SiC and nitrides.", "warnings": ["Nothing tests how far the two crystals would react in time, or whether this interface could be grown. Other faces, endings or oxygen contents can give very different values."], "caution": "Some of these results are doubtful; see the notes after them.", "substrate": {"formula": "Te2SO7", "space_group": "Pmn2_1", "lattice_lengths_A": [8.824, 6.931, 4.598], "face": "(110)", "cells_in_the_ending": 1, "outer_planes_before_relaxing": "O₂, O at 0.5 Å, TeS at 1.0 Å, TeO₂ at 1.6 Å", "on_the_relaxed_bare_face": "each element's outermost atom lies at a depth of 0.0 Å for O, 0.9 Å for Te and 1.3 Å for S", "hse06_gap_eV": 4.83, "r2scan_rvv10_gap_without_spin_orbit_coupling_eV": 4.11, "spin_orbit_coupling_included": true, "bare_ionisation_energy_eV": 8.29, "bare_electron_affinity_eV": 3.47}, "film": {"formula": "Sn", "space_group": "I4_1/amd", "lattice_lengths_A": [5.836, 5.836, 3.185], "face": "(100)", "cells_in_the_ending": 1, "outer_planes_before_relaxing": "Sn₂, Sn₂ at 2.9 Å", "note": "The lattice lengths are the unstrained crystal's, and the bare levels the strained film's.", "bare_work_function_eV": 4.05}, "fit": "6 cells of Sn(100) on 2 of Te₂SO₇(110), with [001] along [001], in 103.2 Å² and 208 atoms; the film is strained by −3.8% and −3.9% in the plane and +2.7% along its normal", "values": {"electron_barrier_eV": 1.85, "hole_barrier_eV": 2.98, "work_of_separation_J_per_m2": 0.55, "shortest_distance_across_A": 2.13, "interface_dipole_eV": -1.27}, "standard_errors": {}, "definitions": {"electron_barrier_eV": "The substrate's conduction edge less the Fermi level.", "hole_barrier_eV": "The Fermi level less the substrate's valence edge.", "work_of_separation_J_per_m2": "The energy to part the interface into two relaxed slabs, with the film still strained.", "shortest_distance_across_A": "The shortest distance between an atom of the substrate and one of the film.", "interface_dipole_eV": "How far joining raises the film's levels against the substrate's, from where a common vacuum level puts them."}, "search": ["the learned potential PET-MAD, with D3's dispersion, relaxed 32 placings, and has a work of separation of 0.49 J/m² for this one", "Te₂SO₇ ends, before relaxing and in one cell of its face, in O₂, O at 0.5 Å, TeS at 1.0 Å, TeO₂ at 1.6 Å", "Sn ends, before relaxing and in one cell of its face, in Sn₂, Sn₂ at 2.9 Å"], "other_endings": [], "bonding": "shortest distance across 2.13 Å (Sn–O, the film's atom first); contacts within 1.17 times their covalent radii and 0.7 Å of both atoms' shortest: Sn–O 1.9 per nm² at 2.13–2.33 Å, Sn–Te 1.0 per nm² at 3.08 Å", "structure": {"cell_A": [[9.196, 0.0, 0.0], [0.0, 11.221, 0.0], [0.0, 0.0, 46.08]], "symbols": "O O O Te S O Te O O O O O O Te O S Te O O O O O O Te S O Te O O O O O O Te O S Te O O O O O O Te S O Te O O O O O O Te O S Te O O O O O O Te S O Te O O O O O O Te O S Te O O O O O O Te S O Te O O O O O O Te O S Te O O O O O O Te S O Te O O O O O O Te O S Te O O O O O O Te S O Te O O O O O O Te O S Te O O O O O O Te S O Te O O O O O O Te O S Te O O O Sn Sn Sn Sn Sn Sn Sn Sn Sn Sn Sn Sn Sn Sn Sn Sn Sn Sn Sn Sn Sn Sn Sn Sn Sn Sn Sn Sn Sn Sn Sn Sn Sn Sn Sn Sn Sn Sn Sn Sn Sn Sn Sn Sn Sn Sn Sn Sn", "substrate_atoms": 160, "positions_from_the_learned_potential_A": [[0.28, 1.24, 7.04], [1.91, 3.86, 6.67], [3.41, 10.55, 7.32], [4.96, 3.75, 7.54], [4.25, 0.35, 8.0], [0.48, 5.65, 8.18], [2.21, 8.93, 8.41], [3.87, 8.0, 8.38], [0.66, 10.86, 8.83], [3.39, 1.17, 8.91], [1.04, 3.09, 9.44], [3.0, 4.51, 9.55], [1.58, 7.55, 9.71], [4.5, 6.62, 9.71], [2.77, 9.85, 10.0], [1.92, 3.96, 10.36], [2.27, 0.39, 10.69], [1.07, 5.04, 10.93], [4.0, 0.44, 11.51], [2.37, 3.08, 11.43], [0.14, 8.0, 12.31], [1.7, 10.61, 12.37], [3.4, 6.07, 12.79], [4.58, 10.69, 13.17], [4.24, 7.16, 13.39], [0.42, 1.23, 13.79], [2.28, 4.47, 13.95], [4.0, 3.67, 14.07], [0.72, 6.54, 14.17], [3.4, 7.99, 14.3], [1.1, 9.95, 15.0], [3.02, 0.17, 15.13], [1.7, 3.04, 15.24], [4.58, 2.25, 15.36], [2.72, 5.48, 15.52], [1.94, 10.78, 15.92], [2.28, 7.25, 16.13], [1.1, 0.64, 16.51], [4.0, 7.32, 16.93], [2.43, 9.93, 17.0], [0.14, 3.72, 17.76], [1.7, 6.33, 17.82], [3.4, 1.79, 18.24], [4.58, 6.4, 18.62], [4.24, 2.88, 18.84], [0.42, 8.17, 19.24], [2.28, 0.19, 19.4], [4.0, 10.61, 19.52], [0.72, 2.26, 19.62], [3.4, 3.71, 19.75], [1.1, 5.66, 20.45], [3.02, 7.11, 20.59], [1.7, 9.98, 20.69], [4.58, 9.19, 20.81], [2.72, 1.2, 20.97], [1.94, 6.5, 21.37], [2.28, 2.97, 21.58], [1.1, 7.58, 21.96], [4.0, 3.04, 22.38], [2.43, 5.65, 22.45], [0.21, 10.58, 23.53], [1.71, 2.02, 23.31], [3.3, 8.74, 23.84], [4.55, 2.06, 24.04], [4.21, 9.86, 24.3], [0.44, 3.86, 24.78], [2.25, 7.18, 25.05], [3.93, 6.25, 25.04], [0.6, 9.11, 25.45], [3.52, 10.76, 25.21], [1.06, 1.31, 25.97], [2.98, 2.79, 26.04], [1.62, 5.7, 26.34], [4.48, 4.8, 26.31], [2.8, 8.02, 26.7], [1.93, 2.13, 26.85], [2.46, 9.82, 27.5], [1.1, 3.2, 27.51], [4.26, 9.81, 28.17], [2.51, 1.28, 27.9], [4.88, 1.24, 7.04], [6.51, 3.86, 6.67], [8.01, 10.55, 7.32], [0.36, 3.75, 7.54], [8.85, 0.35, 8.0], [5.08, 5.65, 8.18], [6.81, 8.93, 8.41], [8.47, 8.0, 8.38], [5.26, 10.86, 8.83], [7.98, 1.17, 8.91], [5.64, 3.09, 9.44], [7.6, 4.51, 9.55], [6.18, 7.55, 9.71], [9.1, 6.62, 9.71], [7.36, 9.85, 10.0], [6.52, 3.96, 10.36], [6.87, 0.39, 10.69], [5.67, 5.04, 10.93], [8.59, 0.44, 11.51], [6.97, 3.08, 11.43], [4.73, 8.0, 12.31], [6.3, 10.61, 12.37], [8.0, 6.07, 12.79], [9.18, 10.69, 13.17], [8.83, 7.16, 13.39], [5.02, 1.23, 13.79], [6.88, 4.47, 13.95], [8.6, 3.67, 14.07], [5.32, 6.54, 14.17], [8.0, 7.99, 14.3], [5.7, 9.95, 15.0], [7.62, 0.17, 15.13], [6.3, 3.04, 15.24], [9.18, 2.25, 15.36], [7.31, 5.48, 15.52], [6.54, 10.78, 15.92], [6.88, 7.25, 16.13], [5.7, 0.64, 16.51], [8.6, 7.32, 16.93], [7.03, 9.93, 17.0], [4.73, 3.72, 17.76], [6.3, 6.33, 17.82], [8.0, 1.79, 18.24], [9.18, 6.4, 18.62], [8.83, 2.88, 18.84], [5.02, 8.17, 19.24], [6.88, 0.19, 19.4], [8.6, 10.61, 19.52], [5.32, 2.26, 19.62], [8.0, 3.71, 19.75], [5.7, 5.66, 20.45], [7.62, 7.11, 20.59], [6.3, 9.98, 20.69], [9.18, 9.19, 20.81], [7.31, 1.2, 20.97], [6.54, 6.5, 21.37], [6.88, 2.97, 21.58], [5.7, 7.58, 21.96], [8.6, 3.04, 22.38], [7.03, 5.65, 22.45], [4.7, 10.59, 23.13], [6.3, 2.02, 23.3], [8.0, 8.66, 23.88], [9.17, 2.1, 24.07], [8.84, 9.7, 24.52], [5.0, 3.83, 24.75], [6.77, 7.03, 24.93], [8.51, 6.25, 25.1], [5.35, 9.19, 25.01], [7.9, 10.62, 25.38], [5.69, 1.32, 25.9], [7.56, 2.85, 26.05], [6.19, 5.65, 26.29], [9.13, 4.82, 26.36], [7.11, 8.09, 26.52], [6.5, 2.17, 26.82], [6.7, 9.95, 26.88], [5.63, 3.2, 27.47], [8.04, 9.83, 28.2], [7.06, 1.28, 27.85], [5.03, 3.99, 39.4], [3.15, 6.8, 39.41], [3.45, 6.79, 36.42], [4.73, 3.99, 36.42], [4.95, 4.0, 33.44], [3.24, 6.79, 33.37], [3.43, 6.78, 30.38], [4.69, 3.96, 30.47], [5.03, 9.6, 39.4], [3.15, 1.19, 39.41], [3.45, 1.18, 36.42], [4.73, 9.6, 36.42], [4.98, 9.61, 33.48], [3.2, 1.2, 33.51], [3.4, 1.2, 30.58], [4.62, 9.65, 30.28], [8.09, 3.99, 39.4], [6.21, 6.8, 39.41], [6.52, 6.79, 36.42], [7.79, 3.99, 36.42], [8.0, 3.99, 33.35], [6.3, 6.81, 33.36], [6.49, 6.82, 30.37], [7.75, 3.97, 30.35], [8.09, 9.6, 39.4], [6.21, 1.19, 39.41], [6.52, 1.18, 36.42], [7.79, 9.6, 36.42], [8.04, 9.6, 33.49], [6.27, 1.19, 33.47], [6.48, 1.19, 30.5], [7.7, 9.63, 30.26], [1.96, 3.99, 39.4], [0.08, 6.8, 39.41], [0.38, 6.79, 36.42], [1.66, 3.99, 36.42], [1.88, 3.99, 33.46], [0.17, 6.79, 33.37], [0.35, 6.73, 30.37], [1.64, 3.96, 30.47], [1.96, 9.6, 39.4], [0.08, 1.19, 39.41], [0.38, 1.18, 36.42], [1.66, 9.6, 36.42], [1.91, 9.59, 33.44], [0.14, 1.18, 33.41], [0.36, 1.14, 30.47], [1.56, 9.49, 30.34]], "relaxed_positions_A": [[0.28, 1.24, 7.04], [1.91, 3.86, 6.67], [3.41, 10.55, 7.32], [4.96, 3.75, 7.54], [4.25, 0.35, 8.0], [0.48, 5.65, 8.18], [2.21, 8.93, 8.41], [3.87, 8.0, 8.38], [0.66, 10.86, 8.83], [3.39, 1.17, 8.91], [1.04, 3.09, 9.44], [3.0, 4.51, 9.55], [1.58, 7.55, 9.71], [4.5, 6.62, 9.71], [2.77, 9.85, 10.0], [1.92, 3.96, 10.36], [2.27, 0.39, 10.69], [1.07, 5.04, 10.93], [4.0, 0.44, 11.51], [2.37, 3.08, 11.43], [0.14, 8.0, 12.31], [1.7, 10.61, 12.37], [3.4, 6.07, 12.79], [4.58, 10.69, 13.17], [4.24, 7.16, 13.39], [0.42, 1.23, 13.79], [2.28, 4.47, 13.95], [4.0, 3.67, 14.07], [0.72, 6.54, 14.17], [3.4, 7.99, 14.3], [1.1, 9.95, 15.0], [3.02, 0.17, 15.13], [1.7, 3.04, 15.24], [4.58, 2.25, 15.36], [2.72, 5.48, 15.52], [1.94, 10.78, 15.92], [2.28, 7.25, 16.13], [1.1, 0.64, 16.51], [4.0, 7.32, 16.93], [2.43, 9.93, 17.0], [0.14, 3.72, 17.76], [1.7, 6.33, 17.82], [3.4, 1.79, 18.24], [4.58, 6.4, 18.62], [4.24, 2.88, 18.84], [0.42, 8.17, 19.24], [2.28, 0.19, 19.4], [4.0, 10.61, 19.52], [0.72, 2.26, 19.62], [3.4, 3.71, 19.75], [1.1, 5.66, 20.45], [3.02, 7.11, 20.59], [1.7, 9.98, 20.69], [4.58, 9.19, 20.81], [2.72, 1.2, 20.97], [1.94, 6.5, 21.37], [2.28, 2.97, 21.58], [1.1, 7.58, 21.96], [4.0, 3.04, 22.38], [2.43, 5.65, 22.45], [0.3, 10.63, 23.61], [1.7, 2.07, 23.3], [3.28, 8.78, 23.7], [4.57, 2.12, 24.06], [4.18, 9.92, 24.14], [0.37, 3.94, 24.73], [2.28, 7.24, 24.99], [3.95, 6.3, 24.93], [0.7, 9.15, 25.55], [3.47, 10.87, 24.97], [1.09, 1.41, 25.96], [2.98, 2.92, 25.94], [1.68, 5.74, 26.24], [4.5, 4.9, 26.23], [2.91, 8.0, 26.64], [1.98, 2.24, 26.82], [2.81, 9.77, 27.5], [1.17, 3.3, 27.48], [4.61, 9.53, 28.22], [2.62, 1.41, 27.83], [4.88, 1.24, 7.04], [6.51, 3.86, 6.67], [8.01, 10.55, 7.32], [0.36, 3.75, 7.54], [8.85, 0.35, 8.0], [5.08, 5.65, 8.18], [6.81, 8.93, 8.41], [8.47, 8.0, 8.38], [5.26, 10.86, 8.83], [7.98, 1.17, 8.91], [5.64, 3.09, 9.44], [7.6, 4.51, 9.55], [6.18, 7.55, 9.71], [9.1, 6.62, 9.71], [7.36, 9.85, 10.0], [6.52, 3.96, 10.36], [6.87, 0.39, 10.69], [5.67, 5.04, 10.93], [8.59, 0.44, 11.51], [6.97, 3.08, 11.43], [4.73, 8.0, 12.31], [6.3, 10.61, 12.37], [8.0, 6.07, 12.79], [9.18, 10.69, 13.17], [8.83, 7.16, 13.39], [5.02, 1.23, 13.79], [6.88, 4.47, 13.95], [8.6, 3.67, 14.07], [5.32, 6.54, 14.17], [8.0, 7.99, 14.3], [5.7, 9.95, 15.0], [7.62, 0.17, 15.13], [6.3, 3.04, 15.24], [9.18, 2.25, 15.36], [7.31, 5.48, 15.52], [6.54, 10.78, 15.92], [6.88, 7.25, 16.13], [5.7, 0.64, 16.51], [8.6, 7.32, 16.93], [7.03, 9.93, 17.0], [4.73, 3.72, 17.76], [6.3, 6.33, 17.82], [8.0, 1.79, 18.24], [9.18, 6.4, 18.62], [8.83, 2.88, 18.84], [5.02, 8.17, 19.24], [6.88, 0.19, 19.4], [8.6, 10.61, 19.52], [5.32, 2.26, 19.62], [8.0, 3.71, 19.75], [5.7, 5.66, 20.45], [7.62, 7.11, 20.59], [6.3, 9.98, 20.69], [9.18, 9.19, 20.81], [7.31, 1.2, 20.97], [6.54, 6.5, 21.37], [6.88, 2.97, 21.58], [5.7, 7.58, 21.96], [8.6, 3.04, 22.38], [7.03, 5.65, 22.45], [4.72, 10.58, 22.93], [6.31, 2.05, 23.28], [8.07, 8.74, 23.98], [9.18, 2.15, 24.1], [8.91, 9.79, 24.65], [5.02, 3.9, 24.7], [6.81, 7.15, 24.93], [8.55, 6.39, 25.17], [5.29, 9.27, 24.9], [8.0, 10.66, 25.51], [5.65, 1.42, 25.91], [7.58, 2.88, 26.12], [6.22, 5.71, 26.22], [9.17, 4.92, 26.34], [6.96, 8.17, 26.55], [6.48, 2.24, 26.86], [6.53, 10.01, 26.97], [5.63, 3.31, 27.46], [7.74, 9.82, 28.36], [6.96, 1.34, 27.91], [4.99, 3.84, 39.47], [3.11, 6.64, 39.48], [3.41, 6.64, 36.49], [4.69, 3.84, 36.49], [4.82, 3.78, 33.38], [3.24, 6.63, 33.42], [3.31, 6.63, 30.5], [4.69, 3.78, 30.46], [4.99, 9.45, 39.47], [3.11, 1.03, 39.48], [3.41, 1.03, 36.49], [4.69, 9.45, 36.49], [4.85, 9.47, 33.51], [3.25, 1.01, 33.52], [3.33, 0.98, 30.63], [4.76, 9.41, 30.54], [8.05, 3.84, 39.47], [6.17, 6.64, 39.48], [6.47, 6.64, 36.49], [7.75, 3.84, 36.49], [7.89, 3.87, 33.46], [6.35, 6.66, 33.42], [6.42, 6.67, 30.5], [7.75, 3.81, 30.56], [8.05, 9.45, 39.47], [6.17, 1.03, 39.48], [6.47, 1.03, 36.49], [7.75, 9.45, 36.49], [7.95, 9.38, 33.52], [6.34, 0.99, 33.53], [6.41, 1.0, 30.64], [7.81, 9.45, 30.45], [1.92, 3.84, 39.47], [0.04, 6.64, 39.48], [0.34, 6.64, 36.49], [1.62, 3.84, 36.49], [1.74, 3.85, 33.5], [0.2, 6.62, 32.8], [0.25, 6.56, 29.72], [1.62, 3.84, 30.58], [1.92, 9.45, 39.47], [0.04, 1.03, 39.48], [0.34, 1.03, 36.49], [1.62, 9.45, 36.49], [1.78, 9.39, 33.42], [0.2, 1.0, 33.37], [0.29, 1.0, 30.46], [1.67, 9.32, 30.33]], "largest_force_eV_per_A": 0.246}, "notes_on_the_results": {"warnings": ["In the joined cell, through much of the slab of Sn, some distances between neighbours have changed by about 0.4 Å beyond any strain, so it may no longer have the structure that is named."]}, "run_times": ["structure search with the learned potential PET-MAD and D3 (208 atoms): 1,337 s on 16 vCPUs (AMD EPYC).", "r²SCAN+rVV10 potentials and edges of a bulk crystal in our DFT code (20 atoms): 8 s on 16 vCPUs (AMD EPYC).", "HSE06 band edges of a bulk crystal in our DFT code (20 atoms): 12 s on 16 vCPUs (Intel Xeon).", "r²SCAN+rVV10 relaxation of a slab in our DFT code, 3 runs (48 to 208 atoms): 57 to 2,927 s each on 16 vCPUs (AMD EPYC, Intel Xeon).", "r²SCAN+rVV10 single point of a slab in our DFT code (208 atoms): 261 s on 60 vCPUs (AMD EPYC).", "r²SCAN+rVV10 single point of a slab in our DFT code, 2 runs (48 to 160 atoms): 87 to 236 s each on 16 vCPUs (AMD EPYC, Intel Xeon)."]}